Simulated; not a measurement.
{"material": "amorphous Si₆₁Ta₃₂Al₇ oxynitride with 32% N", "family": "silicate, aluminate and oxynitride glasses", "design": {"Al": 7, "Mg": 0, "Sr": 0, "La": 0, "Y": 0, "Sc": 0, "Ta": 32, "Ti": 0, "nitrogen": 32}, "nominal_atomic_percent": {"Si": 21.54, "Ta": 11.3, "Al": 2.47, "O": 43.99, "N": 20.7}, "method": "One small cell of this glass, which a learned potential quenched from the melt. r²SCAN in the DFT code relaxed the atoms without spin, in a cell whose volume the potential had set, and HSE06 was run on the result. A gap lies between a cell's highest filled and lowest empty levels at Γ, so tail and defect states count. The formation energy is from the elements' crystals and O₂ and N₂ molecules, with no correction. The quench is many orders of magnitude faster than any real melt's, and the glass has no hydrogen or pores, so a deposited film may be denser or lighter. This composition may crystallise, unmix or lose nitrogen when it is really melted.", "check_against_measurements": "None of these values has been checked against measurements.", "atoms_in_the_cell": {"Al": 2, "N": 16, "O": 36, "Si": 16, "Ta": 10}, "shows_crystalline_order": false, "formation_energy_ev_per_atom": -2.261, "r2scan_gap_ev": 2.409, "hse06_gap_ev": 3.327, "relaxation": {"converged": true, "steps": 8, "energy_change_ev": -0.404, "largest_force_left_ev_per_angstrom": 0.057}, "structure_from_the_learned_potential": {"cubic_cell_side_angstrom": 10.378, "positions_angstrom": {"Al": [[4.328, 6.499, 3.084], [10.275, 7.74, 1.26]], "N": [[4.775, 8.56, 6.458], [0.049, 3.326, 3.545], [2.217, 9.332, 5.525], [6.609, 10.124, 2.34], [9.668, 6.788, 10.199], [5.526, 9.586, 8.738], [5.884, 0.869, 6.008], [0.893, 7.615, 7.742], [7.587, 0.475, 0.048], [7.853, 5.282, 9.185], [8.815, 3.548, 0.61], [2.807, 9.782, 8.112], [0.921, 4.349, 0.843], [3.375, 3.382, 1.604], [5.755, 7.745, 2.802], [0.248, 4.346, 8.137]], "O": [[6.442, 2.393, 1.43], [7.631, 2.572, 4.838], [6.471, 2.711, 8.792], [4.323, 9.547, 1.256], [1.967, 9.968, 2.991], [8.881, 8.576, 2.008], [8.525, 6.677, 3.973], [5.108, 5.03, 3.576], [3.462, 7.286, 4.366], [7.444, 9.009, 5.093], [0.069, 0.514, 4.504], [2.799, 5.512, 7.203], [5.219, 2.334, 3.828], [4.362, 9.764, 4.026], [0.372, 6.593, 2.504], [0.086, 8.359, 4.351], [8.761, 1.505, 2.474], [5.592, 3.449, 6.292], [8.495, 7.732, 7.98], [9.462, 1.905, 8.874], [4.036, 2.1, 8.012], [1.231, 8.769, 0.679], [1.535, 1.841, 8.075], [0.075, 9.779, 7.048], [3.155, 6.056, 1.856], [4.925, 4.677, 8.428], [7.058, 7.802, 10.213], [0.387, 5.902, 5.234], [4.018, 7.279, 8.74], [2.82, 5.211, 9.821], [7.943, 0.064, 7.738], [3.047, 0.951, 10.164], [0.858, 1.248, 1.184], [10.03, 2.532, 6.328], [5.896, 4.795, 0.967], [9.684, 9.59, 9.413]], "Si": [[6.054, 2.308, 5.216], [1.069, 9.641, 4.311], [8.153, 6.915, 9.4], [1.602, 9.16, 7.069], [4.217, 8.753, 8.049], [5.135, 9.358, 2.698], [2.892, 1.092, 8.56], [0.15, 2.607, 7.843], [10.171, 6.797, 3.971], [5.226, 3.174, 7.825], [3.749, 8.672, 5.103], [9.859, 8.635, 8.09], [8.672, 0.498, 9.116], [3.701, 5.701, 8.59], [2.613, 4.775, 1.028], [7.427, 1.084, 1.664]], "Ta": [[10.343, 2.844, 1.724], [7.58, 8.247, 3.348], [9.453, 2.116, 4.566], [5.045, 3.602, 2.372], [6.492, 9.725, 6.664], [6.172, 9.426, 0.117], [0.986, 5.812, 7.01], [2.178, 10.25, 1.136], [9.902, 4.88, 9.958], [7.05, 3.872, 10.208]]}}, "structure_relaxed_by_dft": {"cubic_cell_side_angstrom": 10.378, "positions_angstrom": {"Al": [[4.342, 6.528, 3.016], [10.331, 7.81, 1.27]], "N": [[4.758, 8.596, 6.471], [10.372, 3.358, 3.603], [2.171, 9.246, 5.519], [6.635, 10.156, 2.394], [9.707, 6.795, 10.252], [5.491, 9.581, 8.829], [5.97, 0.821, 5.943], [0.848, 7.633, 7.716], [7.594, 0.407, 0.088], [7.907, 5.266, 9.213], [8.915, 3.547, 0.639], [2.792, 9.791, 8.093], [0.969, 4.373, 0.961], [3.498, 3.48, 1.531], [5.768, 7.79, 2.706], [0.22, 4.351, 8.155]], "O": [[6.548, 2.4, 1.441], [7.584, 2.597, 4.715], [6.4, 2.739, 8.843], [4.303, 9.628, 1.319], [1.873, 9.738, 2.987], [8.924, 8.61, 2.016], [8.512, 6.62, 3.857], [5.126, 5.059, 3.489], [3.535, 7.276, 4.352], [7.438, 8.98, 5.039], [0.08, 0.506, 4.495], [2.735, 5.59, 7.134], [5.118, 2.321, 3.846], [4.345, 9.78, 4.05], [0.458, 6.703, 2.544], [10.307, 8.347, 4.452], [8.824, 1.484, 2.499], [5.602, 3.388, 6.293], [8.508, 7.685, 7.976], [9.426, 1.868, 8.866], [4.02, 2.072, 7.979], [1.289, 8.824, 0.584], [1.503, 1.852, 8.07], [0.069, 9.806, 7.064], [3.18, 6.181, 1.745], [4.851, 4.688, 8.353], [7.084, 7.77, 10.232], [0.346, 5.875, 5.233], [3.98, 7.284, 8.728], [2.734, 5.219, 9.749], [7.937, 10.361, 7.762], [2.984, 0.954, 10.155], [0.941, 1.256, 1.35], [9.95, 2.504, 6.332], [5.974, 4.792, 0.932], [9.674, 9.564, 9.427]], "Si": [[6.039, 2.295, 5.167], [0.991, 9.57, 4.335], [8.2, 6.902, 9.428], [1.585, 9.166, 7.072], [4.211, 8.769, 8.065], [5.167, 9.416, 2.742], [2.863, 1.102, 8.562], [0.098, 2.604, 7.839], [10.148, 6.793, 3.972], [5.2, 3.17, 7.835], [3.739, 8.666, 5.101], [9.827, 8.652, 8.079], [8.65, 0.457, 9.123], [3.64, 5.718, 8.537], [2.669, 4.846, 0.997], [7.465, 1.075, 1.706]], "Ta": [[0.003, 2.854, 1.794], [7.604, 8.219, 3.305], [9.413, 2.093, 4.548], [5.116, 3.591, 2.379], [6.515, 9.676, 6.613], [6.183, 9.39, 0.164], [0.914, 5.826, 7.02], [2.225, 10.243, 1.185], [9.987, 4.889, 10.028], [7.117, 3.867, 10.229]]}}, "run_times": ["a learned potential's quench at 7 K/ps in LAMMPS, 4 melts to a run, 4 runs (399 to 402 atoms): 3,686 to 4,222 s each on 4 vCPUs (AMD EPYC).", "a learned potential's quench of 6 small cells in LAMMPS (82 atoms): 227 s on 4 vCPUs (AMD EPYC).", "r²SCAN relaxation, 6 runs (79 to 82 atoms): 29 to 209 s each on 16 vCPUs (AMD EPYC, Intel Xeon).", "r²SCAN single point, 6 runs (79 to 82 atoms): 7 to 35 s each on 16 vCPUs (AMD EPYC, Intel Xeon).", "HSE06 single point, 6 runs (79 to 82 atoms): 13 to 43 s each on 16 vCPUs (AMD EPYC, Intel Xeon)."]}